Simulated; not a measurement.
{"film": "amorphous In–Al–Zn oxide (In:Al:Zn = 3:1:2)", "defect": "an oxygen vacancy", "series": "Oxygen vacancies in amorphous In–Al–Zn oxide (In:Al:Zn = 3:1:2), from site to site", "method": "Plane-wave PAW DFT in our DFT code, at the one k-point (¼, ¼, ¼) and at the film's own fixed lattice. r²SCAN found the structures, with the middle of a smooth cutoff at 330 eV in the searches and then at 540 eV. HSE06, DD-PBE0 and HISS are single points at those structures, at 510 eV. DD-PBE0 has 1/ε∞ = 0.274 of exact exchange, by the film's calculated ε∞, and HISS is a double range-separated hybrid. An even number of electrons was relaxed without spin, and then tested for a lower magnetic state in r²SCAN, but in the hybrids only at saddles with a narrow gap. \"HSE06, relaxed\" is no single point, but has each structure converged again in HSE06. At each charge DFT relaxed starting structures about the site, and for a full shell that stayed there a learned potential proposed more. The lowest form at the site was taken, which needn't be the lowest in the cell. Where hops were searched, it then settled, step by step, into any lower minimum that it reaches with its electrons kept, either over less than 0.2 eV or, if that minimum is no hop away, by a way no higher than its lowest hop. Values are for the settled form unless they say otherwise. A vacancy lies at that O site of the perfect film which is left over when all O are matched to those by the least movement, so it can move while trapped electrons stay on some of the same metals. An ionised one often settles at another site, and its main level then includes that move. Annealing, which wasn't done, would let an ionised one find lower sites and the glass close up further about it, and so raise its levels. Where no other start held two electrons, some moved metals or an O by 1 to 3 Å to make room for them, and how fast such a form arises is unknown. A hop moves an O or H by over 1.5 Å to another site, or changes what an H is bonded to. It keeps any trapped electrons at every minimum and saddle on its way, and in r²SCAN has a barrier back of at least 0.15 eV. Its barrier is r²SCAN's highest saddle over the start, with no zero-point energy or correction for images. Where it has several, those within 0.1 eV of that one were tested too, and some lower ones, as where its prefactor is large. Its rate adds the waiting time over any of them that lengthens the wait by a quarter or more in some method. An untested one may still be the slowest. A rate is along that one way, and counts no time in any minimum but the start. A hop's end may fall further. A single hop may be undone, so these aren't the activation energies of diffusion. Climbing-image nudged elastic bands (NEBs) ran towards the likeliest neighbouring minima. A saddle was sought at each hump, and any that converged was relaxed down both sides, until saddles, or NEBs with no hump, joined the two ends, or a few rounds had run. The lowest hops found are given, with each sort of end in turn. Rates are from harmonic transition-state theory with quantum modes and no thermal expansion, times Skodje and Truhlar's tunnelling factor for a parabolic barrier. A prefactor is one saddle's rate divided by exp(−barrier/kT), so it includes the zero-point energy, which the barrier leaves out. Every method's rate has r²SCAN's prefactor, in which any other mode within 15 cm⁻¹ of zero counts as 15. The modes are the whole cell's, at the lower cutoff. Structures and charges are r²SCAN's. A metal counts as bonded to O and to H within 2.65 and 2.45 Å for In, 2.35 and 2.2 Å for Al and 2.5 and 2.25 Å for Zn. A bond to O is broken or made if it passes that by 0.15 Å on both sides. Coordinates are in Å from the O, the vacant site, the H or the middle of two H.", "film's_making": "The film is modelled by 6 cubic and periodic cells of 154 atoms, with no surface and no hydrogen of their own. They're fully oxidised (In at +3, Al at +3, Zn at +2), so no cation dopes them, and they have no carriers. A learned potential cooled each from a melt, at 30 K/ps from 1,900 to 700 K, at no pressure. Its cations began mixed at random, and cells so small can't show whether they would separate. r²SCAN relaxed the cells to zero pressure, though a cube keeps a shear stress, mostly of 1 to 2 GPa, and aged them: it put a vacancy (neutral, and +2) or a proton at each O, or a hydride beside each metal atom, relaxed, undid that and relaxed again, and kept forms that were over 0.04 eV lower with no O–O or metal–metal bond. A wider search can still find lower ones. A sputtered or ALD film isn't made so, and its structure may differ.", "known_errors": "A random sample of defects was repeated, across some tens of amorphous oxides of In or Sn with various other cations. At the same structures, 55 r²SCAN barriers differed in VASP by 0.04 eV (root mean square; 5% of their mean). Against the RPA at the same structures, 227 barriers differed by 14% of their mean in r²SCAN, 8% in HSE06, 7% in DD-PBE0 and 18% in HISS (root mean squares). On average r²SCAN's were 7% lower, and HISS's 7% higher. The following tests are of the same methods in amorphous In–Ga–Zn oxides, and not in this film. At 34 sites r²SCAN's search was repeated with twice the effort and another seed. Of their 50 lowest barriers, 37 stayed within 0.05 eV. The rest moved by a median of 24%, and three several-fold, mostly as the defect began in another form. At the full cutoff and with opposite finite differences, 12 hops' r²SCAN prefactors moved by 0.08 of a decade (root mean square; 20%), but the harmonic approximation itself wasn't tested. Converged again in cells eight times as large, in r²SCAN at the lower cutoff, 61 barriers moved by 0.10 eV (root mean square; 12% of their mean), and most where the defect rearranges the film widely. Nine more had saddles whose filled level lay over r²SCAN's conduction edge or within 0.3 eV of it, and at least four of those ionised. Even with their electrons kept at the defect, the nine fell by 25% on average (17% in HSE06 at those structures), and two by over 75%. ", "lab_check": "Nothing that this method gives for defects in this film has been checked against measurements. Against six measured amorphous oxides with Sn or Mg, HSE06's gaps were on average 31% too narrow, and HISS's and DD-PBE0's 12 and 15% off (root mean squares). What follows is of the same method in oxides of In, Ga and Zn alone. We found no measured barrier or rate that is known to be this defect's, so these values are unchecked. Models of films' anneals and transistors' drift that were built on like calculations have missed their tests against measurements.", "cell": {"atoms": "In33 Al11 Zn22 O88", "side_Å": 12.41, "film's_density_g/cm³": 5.88}, "site": "cell 6, site 90 (In3Zn), an O that was chosen at random, apart from its cell's others", "charges": [{"charge": "+2", "start": {"vacant_O_site_in_the_perfect_film,_which_isn't_the_chosen_one": {"its_metals_(and_how_many_O_each_has)": "Zn at 1.96 Å (4 O), In at 2.16 Å (6 O), In at 2.18 Å (5 O), In at 2.34 Å (7 O)", "Bader_charge_e": -1.29, "electron's_potential_energy_over_the_mean_at_O_eV": 0.0}}, "search": "19 relaxations at neighbouring places, 52 NEBs and 44 saddles", "hops": [{"hop": "the vacancy moves", "saddles_on_the_way": 2, "at_the_highest": "a rearrangement on the way", "film's_change": {"furthest_move": "O by 1.52 Å", "move_over_0.5_Å": "7 O, 2 In, 3 Zn and 1 Al", "bonds_broken": "3 In–O, 1 Al–O and 4 Zn–O", "bonds_made": "3 In–O, 1 Al–O and 5 Zn–O"}, "saddle": {"its_unstable_mode_moves_most": "O", "moving_O's_metals": "In at 1.98 Å (5 O), In at 2.05 Å (5 O)", "atoms_within_3.5_Å_of_the_moving_O_xyz": "O 0.00 0.00 0.00; In -0.07 -1.77 0.89; In 1.23 1.63 -0.14; Al 0.67 -0.61 -2.60; O 1.34 1.02 -2.27; Zn 0.62 0.84 2.81; O -1.92 1.71 -1.61; O 2.26 1.24 1.73; O -2.90 -1.06 -0.38; O -1.08 -0.85 -2.89; O 0.15 -0.99 3.04; O 1.46 -2.12 -2.02; O -0.77 -3.18 -0.72; Al -3.10 0.46 -1.22; O 0.11 3.38 -0.20", "imaginary_wavenumber_cm⁻¹": 143}, "end": {"metals_about_the_emptied_site": "In2Zn2"}, "end_over_the_start_eV": {"r²SCAN": 0.46, "HSE06": 0.36, "DD-PBE0": 0.33, "HISS": 0.16, "HSE06, relaxed": 0.35}, "barrier_eV": {"r²SCAN": 0.83, "HSE06": 0.77, "DD-PBE0": 0.75, "HISS": 0.64, "HSE06, relaxed": 0.77}, "barrier's_range_across_methods": {"eV": 0.2, "percent_of_their_mean": 26}, "zero-point_change_eV": 0.05, "rates": {"100 °C": {"prefactor_THz": 0.9, "log10_of_the_rate_per_second": {"r²SCAN": 0.7, "HSE06": 1.6, "DD-PBE0": 1.8, "HISS": 3.4, "HSE06, relaxed": 1.6}, "range_in_decades": 2.6}, "250 °C": {"prefactor_THz": 1.2, "log10_of_the_rate_per_second": {"r²SCAN": 4.1, "HSE06": 4.7, "DD-PBE0": 4.9, "HISS": 6.0, "HSE06, relaxed": 4.7}, "range_in_decades": 1.9}, "400 °C": {"prefactor_THz": 1.4, "log10_of_the_rate_per_second": {"r²SCAN": 5.9, "HSE06": 6.4, "DD-PBE0": 6.5, "HISS": 7.4, "HSE06, relaxed": 6.4}, "range_in_decades": 1.5}}}, {"hop": "the vacancy moves", "saddles_on_the_way": 2, "film's_change": {"furthest_move": "O by 2.40 Å", "move_over_0.5_Å": "7 O, 2 In, 1 Al and 1 Zn", "bonds_broken": "4 In–O, 3 Al–O and 2 Zn–O", "bonds_made": "7 In–O, 1 Al–O and 2 Zn–O"}, "saddle": {"its_unstable_mode_moves_most": "O", "moving_O's_metals": "Al at 1.81 Å (5 O), Zn at 1.86 Å (4 O), In at 2.16 Å (6 O)", "atoms_within_3.5_Å_of_the_moving_O_xyz": "O 0.00 0.00 0.00; Al -1.56 0.83 -0.36; Zn 1.45 0.28 1.14; In 0.33 -1.66 -1.34; O -1.13 -0.45 -2.25; O -1.46 1.96 1.18; O -2.78 -0.23 0.40; O 2.86 -0.09 -0.19; Zn 2.08 1.09 -1.85; Al -2.35 -1.90 0.85; O -1.75 -2.56 -0.73; O 1.39 -2.88 0.08; O 1.81 -0.70 -2.68; O 2.06 1.97 1.95", "imaginary_wavenumber_cm⁻¹": 104}, "end": {"metals_about_the_emptied_site": "In2AlZn"}, "end_over_the_start_eV": {"r²SCAN": 0.09, "HSE06": -0.03, "DD-PBE0": -0.07, "HISS": -0.31, "HSE06, relaxed": -0.04}, "barrier_eV": {"r²SCAN": 1.02, "HSE06": 0.99, "DD-PBE0": 0.98, "HISS": 0.94, "HSE06, relaxed": 0.99}, "barrier's_range_across_methods": {"eV": 0.08, "percent_of_their_mean": 9}, "zero-point_change_eV": 0.05, "rates": {"100 °C": {"prefactor_THz": 0.42, "log10_of_the_rate_per_second": {"r²SCAN": -2.1, "HSE06": -1.7, "DD-PBE0": -1.7, "HISS": -1.0, "HSE06, relaxed": -1.7}, "range_in_decades": 1.1}, "250 °C": {"prefactor_THz": 0.55, "log10_of_the_rate_per_second": {"r²SCAN": 1.9, "HSE06": 2.2, "DD-PBE0": 2.3, "HISS": 2.7, "HSE06, relaxed": 2.2}, "range_in_decades": 0.8}, "400 °C": {"prefactor_THz": 0.62, "log10_of_the_rate_per_second": {"r²SCAN": 4.2, "HSE06": 4.4, "DD-PBE0": 4.4, "HISS": 4.8, "HSE06, relaxed": 4.4}, "range_in_decades": 0.6}}}, {"hop": "the vacancy moves", "saddles_on_the_way": 1, "film's_change": {"furthest_move": "O by 1.58 Å", "move_over_0.5_Å": "3 O, 2 Zn and 1 In", "bonds_broken": "2 In–O and 4 Zn–O", "bonds_made": "2 In–O and 4 Zn–O"}, "saddle": {"its_unstable_mode_moves_most": "O", "moving_O's_metals": "In at 2.05 Å (5 O), In at 2.08 Å (5 O), Zn at 2.42 Å (5 O)", "atoms_within_3.5_Å_of_the_moving_O_xyz": "O 0.00 0.00 0.00; In 1.83 0.82 -0.41; In -1.58 -0.11 -1.35; Zn -0.75 2.16 0.79; O -2.56 1.05 0.12; O 1.90 0.92 1.82; O -2.04 -1.91 0.04; O 1.02 2.79 -0.29; O -0.98 1.51 -2.47; In -2.64 -0.47 1.63; In 0.44 0.02 3.11; In -0.31 -3.15 0.39; O 0.19 -2.29 2.28; O -0.48 2.02 2.76; O 3.44 -0.56 -0.03", "imaginary_wavenumber_cm⁻¹": 127}, "end": {"metals_about_the_emptied_site": "In3Zn"}, "end_over_the_start_eV": {"r²SCAN": 0.91, "HSE06": 0.97, "DD-PBE0": 0.97, "HISS": 0.96, "HSE06, relaxed": 0.95}, "barrier_eV": {"r²SCAN": 1.09, "HSE06": 1.1, "DD-PBE0": 1.1, "HISS": 1.11, "HSE06, relaxed": 1.08}, "barrier's_range_across_methods": {"eV": 0.04, "percent_of_their_mean": 3}, "zero-point_change_eV": 0.02, "rates": {"100 °C": {"prefactor_THz": 2.3, "log10_of_the_rate_per_second": {"r²SCAN": -2.3, "HSE06": -2.4, "DD-PBE0": -2.5, "HISS": -2.7, "HSE06, relaxed": -2.2}, "range_in_decades": 0.5}, "250 °C": {"prefactor_THz": 2.6, "log10_of_the_rate_per_second": {"r²SCAN": 2.0, "HSE06": 1.9, "DD-PBE0": 1.8, "HISS": 1.7, "HSE06, relaxed": 2.0}, "range_in_decades": 0.4}, "400 °C": {"prefactor_THz": 2.7, "log10_of_the_rate_per_second": {"r²SCAN": 4.3, "HSE06": 4.2, "DD-PBE0": 4.2, "HISS": 4.1, "HSE06, relaxed": 4.4}, "range_in_decades": 0.3}}}]}, {"charge": "0", "start": {"vacant_O_site_in_the_perfect_film": {"its_metals_(and_how_many_O_each_has)": "Zn at 1.99 Å (4 O), In at 2.06 Å (5 O), In at 2.18 Å (6 O), In at 2.28 Å (6 O)", "Bader_charge_e": -1.3, "electron's_potential_energy_over_the_mean_at_O_eV": -0.11}, "trapped_electrons": {"of_the_highest_filled_level": "In with 3 O has 23% (and gains 0.79 e), Zn with 3 O has 15% (and gains 0.33 e)", "closest_of_those_metals": "In–Zn at 2.80 Å, against 3.91 in the perfect film"}}, "search": "14 relaxations at neighbouring places, 20 NEBs and 20 saddles", "ionising": "It can give electrons to the conduction band. In r²SCAN the lowest such way found has its top 0.51 eV over the start. That is only an upper bound, and has no rate, since the band lies well over its true edge at this k-point. That way is lower than any hop that was found at this charge, so in r²SCAN it would probably ionise first.", "hops": [{"hop": "the vacancy moves", "saddles_on_the_way": 3, "at_the_highest": "a rearrangement on the way", "film's_change": {"furthest_move": "O by 2.84 Å", "move_over_0.5_Å": "9 O, 3 Zn and 3 In", "bonds_broken": "4 In–O and 3 Zn–O", "bonds_made": "4 In–O and 4 Zn–O"}, "saddle": {"its_unstable_mode_moves_most": "O", "moving_O's_metals": "Zn at 1.91 Å (4 O), In at 2.09 Å (5 O), In at 2.12 Å (4 O)", "atoms_within_3.5_Å_of_the_moving_O_xyz": "O 0.00 0.00 0.00; Zn 0.53 -1.75 -0.55; In 1.07 1.75 0.39; In -2.08 0.40 -0.18; O 1.32 1.89 -1.75; Zn 0.99 0.35 -2.79; O -2.11 1.08 1.85; O 0.98 -1.51 -2.45; O 0.67 1.62 2.51; O 1.01 -2.82 0.97; O -2.21 2.03 -1.52; In -1.56 -1.73 -2.55; O -0.22 3.43 0.50", "imaginary_wavenumber_cm⁻¹": 90}, "end": {"trapped_electrons": {"of_the_highest_filled_level": "In with 4 O has 22% (and gains 0.69 e), In with 4 O has 14% (and gains 0.42 e)", "closest_of_those_metals": "In–In at 3.06 Å, against 3.79 in the perfect film"}, "metals_about_the_emptied_site": "In2Zn2"}, "end_over_the_start_eV": {"r²SCAN": 0.84, "HSE06": 0.91, "DD-PBE0": 0.92, "HISS": 0.96}, "barrier_eV": {"r²SCAN": 1.88, "HSE06": 2.06, "DD-PBE0": 2.16, "HISS": 2.37}, "barrier's_range_across_methods": {"eV": 0.49, "percent_of_their_mean": 23}, "zero-point_change_eV": -0.01, "rates": {"100 °C": {"prefactor_THz": 7.7, "log10_of_the_rate_per_second": {"DD-PBE0": -16.3, "HISS": -19.2}, "range_in_decades": 2.8}, "250 °C": {"prefactor_THz": 8.0, "log10_of_the_rate_per_second": {"DD-PBE0": -7.9, "HISS": -10.0}, "range_in_decades": 2.0}, "400 °C": {"prefactor_THz": 8.1, "log10_of_the_rate_per_second": {"DD-PBE0": -3.3, "HISS": -4.9}, "range_in_decades": 1.6}}, "notes": ["At the saddle, in r²SCAN, HSE06 and relaxed HSE06, the highest filled level lies over the conduction edge or within 0.3 eV of it, so in a larger cell the band may take its electrons.", "At the saddle, the program warns of gap_may_close in relaxed HSE06.", "At the end, relaxing in HSE06 led to another structure, with a move of 0.7 Å, so that has no value."]}], "notes": ["The search went on past any minimum in which its electrons stayed on the same two metals, or in the same lone pair of a Sn, Sb or Ge, and counted that as its own site.", "At the start, relaxing in HSE06 led to another structure, with a move of 0.8 Å, so that has no value."]}], "note_on_the_runs": "A run of rough relaxations has up to four, with the time of all and the steps of the longest.", "run_times": ["rough r²SCAN relaxations of a search, in our DFT code, 11 runs (153 atoms): 151 to 1,271 s each on 4 vCPUs (AMD EPYC, Intel Xeon).", "rough r²SCAN bands, with their saddles and descents, in our DFT code, 74 runs (153 atoms): 127 to 4,685 s each on 4 vCPUs (AMD EPYC, Intel Xeon).", "r²SCAN saddle search and single point, in our DFT code, 5 runs (153 atoms): 194 to 576 s each on 8 vCPUs (AMD EPYC, Intel Xeon).", "single points in HSE06, DD-PBE0, HISS, with the search for lower states, in our DFT code, 8 runs (153 atoms): 35 to 192 s each on one H100.", "HSE06 saddle search and single point, in our DFT code, 4 runs (153 atoms): 28 to 44 s each on one H100.", "r²SCAN relaxation and single point, in our DFT code, 4 runs (153 atoms): 113 to 207 s each on 8 vCPUs (AMD EPYC).", "HSE06 relaxation and single point, in our DFT code, 4 runs (153 atoms): 22 to 38 s each on one H100.", "the whole cell's rough r²SCAN force constants, by finite differences, in our DFT code, 7 runs (153 atoms): 142 to 188 s each on one H100.", "single points in r²SCAN, HSE06, DD-PBE0, HISS, with the search for lower states, in our DFT code, 3 runs (153 atoms): 40 to 104 s each on one H100."]}